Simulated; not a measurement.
{"formula": "KTlBeF6", "space_group": "P2_1/m", "property": "Bader charges", "method": {"name": "r²SCAN, with Bader's analysis of the density", "program": "our DFT code", "known_error": "In our tests on over 100 crystals, our DFT code's and VASP's mean charges of an element differed by 0.01 e in the median, and by about 0.3 e at most, in perchlorates, where our DFT code's match a calculation with all the electrons."}, "notes": ["Sites are numbered by element in the order of the structure's list, and are given only where an element's atoms differ by 0.05 e or more.", "A Bader charge is not an oxidation state: in a salt it's usually smaller, and in an alloy it also counts how the atoms share the space.", "Our own script averages the atoms' charges, and gives any maximum of the density on a bond between two like atoms of a non-metal or metalloid to those atoms.", "The values leave out spin–orbit coupling.", "The remaining notes are on the crystal's structure and ground state.", "The gap of a halide in r²SCAN is typically 25 to 35% too narrow, by our tests."], "structure": {"cell": {"a": 6.363, "b": 5.773, "c": 6.782, "beta": 112.68}, "sites": [["K", "2e", 0.064, 0.25, 0.2096], ["Tl", "2e", 0.3883, 0.25, 0.8231], ["Be", "2e", 0.7612, 0.25, 0.5352], ["F", "2e", 0.5353, 0.25, 0.5657], ["F", "2e", 0.9712, 0.25, 0.7485], ["F", "4f", 0.222, 0.5345, 0.5978], ["F", "4f", 0.3192, 0.0008, 0.0431]], "relaxed_in": "r²SCAN", "starting_structure": "a guess, made by putting other elements into another crystal's structure, and relaxing or resizing it with learned potentials"}, "values": {"mean_charges_e": {"K": 0.91, "Tl": 2.02, "Be": 1.78, "F": -0.79}, "charges_of_unlike_sites_e": {"F1": -0.83, "F2": -0.85, "F3": -0.82, "F4": -0.7}, "mean_basin_volumes_Å3": {"K": 18.2, "Tl": 13.6, "Be": 1.3, "F": 13.6}}, "ground_state": {"method": "r²SCAN", "program": "our DFT code", "energy_above_hull_meV_per_atom": 0, "magnetic_order": "none"}, "run_times": {"this_property": ["Our DFT code, r²SCAN single point with Bader charges (18 atoms, 180 k-points): 10 s on 16 vCPUs (Intel Xeon)."]}}